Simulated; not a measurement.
{"material": "Pm-3n Cr₃Si(100) on P4/nmm BiOI(001)", "family": "metals on semiconductors and insulators", "design": {"substrate": "BiOI", "film": "Cr3Si", "fit": 1}, "method": "One abrupt interface between two stoichiometric slabs in vacuum, at 0 K, with the film strained to the substrate. Indices are on the axes of each space group's standard setting. Each crystal was relaxed beforehand in r²SCAN+rVV10 in VASP. The learned potential PET-MAD ranked its faces and endings, and with D3 chose the arrangement, and but for magnetic metals and some other magnets set the film's thinning and inner displacements and each slab's far face, which DFT holds as they are. r²SCAN+rVV10 in our DFT code (PAW, 480 eV, dipole correction) relaxed up to 6 Å on each side of the interface, and the same atoms of each slab alone, for up to three pairs of endings. The values are those of the pair with the highest work of separation less the cost of its two cuts, which is the potential's less what the bare slabs gain in DFT. Band edges are those of the unstrained bulk crystals in HSE06, plus any spin–orbit shift from r²SCAN in VASP, lined up by the atoms' potentials in each slab's middle, and followed to the interface along any field there.", "check_against_measurements": {"summary": "The barriers were compared with published measurements on 249 pairs, whatever face was measured and with a pair's two barriers related by its measured gap, and were 0.45 eV off for electrons and 0.53 for holes (root mean square), with the largest misses on wide gaps. Their differences between two substrates under one metal beat predicting none, though for electrons only narrowly without the gaps of over 5 eV, but those between two metals on one substrate didn't: they were 0.44 eV off against 0.38, though 70% of those measured at 0.2 eV or more had the right sign. The works were compared with those of 62 pairs, mostly from liquid drops on ceramics or glass and then raised by 28% (the median by which the solid metals' calculated surface energies exceed their liquids' measured surface tensions), and were 0.76 J/m² too high on average, most of all on nitrides, SiC and diamond, and their differences were worse than predicting none (1.04 against 0.54 J/m²). The dipole is unchecked. Where two metals' barriers were calculated to differ by 0.65 eV or more, the measured difference was typically a third of that, so a ranking of metals is the calculation's, and may not hold in real contacts. The 25 electron barriers that were calculated at 0.6 eV or less, with 1.5 eV or more for holes, were 0.5 eV too low on average. About a fifth of the library was added after this comparison: most of its magnets, ordered alloys and semimetals, every crystal of over 24 atoms, and those with Pr, Nd or a noble gas. Eleven electron barriers with those metals, seven of them Cr's, were then 0.77 eV off, or 0.43 without Cr on BN, which was 2.2 eV too low. Three more were stopped unfinished.", "properties": {"electron barrier": {"bar": "missed, with an error in a change of substrate of 0.63 eV, against a bar of 0.40 and 1.31 for predicting no change", "least_change_taken_as_resolved": "0.65 eV"}, "hole barrier": {"bar": "missed, with an error in a change of substrate of 0.80 eV, against a bar of 0.40 and 1.71 for predicting no change", "least_change_taken_as_resolved": "0.8 eV"}}, "failed": {"a barrier's change between two metals on one substrate": "an error of 0.44 eV, against a bar of 0.40 and 0.38 for predicting no change", "work of separation": "an error in a change of 1.04 J/m², against a bar of 0.45 and 0.54 for predicting no change"}}, "warnings": ["Nothing tests how far the two crystals would react in time, or whether this interface could be grown. Other faces, endings or oxygen contents can give very different values."], "caution": "Some of these results are doubtful; see the notes after them.", "substrate": {"formula": "BiOI", "space_group": "P4/nmm", "lattice_lengths_A": [3.995, 3.995, 9.234], "face": "(001)", "cells_in_the_ending": 1, "outer_planes_before_relaxing": "I, Bi at 1.8 Å", "on_the_relaxed_bare_face": "each element's outermost atom lies at a depth of 0.0 Å for I, 1.9 Å for Bi and 3.1 Å for O", "r2scan_rvv10_gap_without_spin_orbit_coupling_eV": 1.91, "spin_orbit_coupling_included": true, "bare_ionisation_energy_eV": 6.89}, "film": {"formula": "Cr3Si", "space_group": "Pm-3n", "lattice_lengths_A": [4.466, 4.466, 4.466], "face": "(100)", "cells_in_the_ending": 1, "outer_planes_before_relaxing": "Cr, Cr₂Si at 1.1 Å, Cr at 2.2 Å", "on_the_relaxed_bare_face": "each element's outermost atom lies at a depth of 0.0 Å for Cr and 0.9 Å for Si", "note": "The lattice lengths are the unstrained crystal's, and the bare levels the strained film's.", "bare_work_function_eV": 4.09}, "fit": "4 cells of Cr₃Si(100) on 5 of BiOI(001), with [001] along [120], in 79.8 Å² and 156 atoms; the film is strained by +0.0% and +0.0% in the plane and +0.1% along its normal", "values": {"hole_barrier_eV": 2.62, "work_of_separation_J_per_m2": 0.59, "shortest_distance_across_A": 2.76, "interface_dipole_eV": -0.18}, "standard_errors": {"hole_barrier_eV": 0.61, "interface_dipole_eV": 0.61}, "definitions": {"hole_barrier_eV": "The Fermi level less the substrate's valence edge.", "work_of_separation_J_per_m2": "The energy to part the interface into two relaxed slabs, with the film still strained.", "shortest_distance_across_A": "The shortest distance between an atom of the substrate and one of the film.", "interface_dipole_eV": "How far joining raises the film's levels against the substrate's, from where a common vacuum level puts them.", "standard_errors": "Rough allowances for tied endings, a field in a slab, charge in r²SCAN's bands or a semimetal's gap on the k-mesh. They aren't statistical, and leave out the method's own error."}, "search": ["the learned potential PET-MAD, with D3's dispersion, relaxed 32 placings of 2 pairs of endings, and has a work of separation of 0.63 J/m² for this one", "BiOI ends, before relaxing and in one cell of its face, in I, Bi at 1.8 Å", "Cr₃Si ends, before relaxing and in one cell of its face, in Cr, Cr₂Si at 1.1 Å, Cr at 2.2 Å"], "bonding": "shortest distance across 2.76 Å (Cr–I, the film's atom first); contacts within 1.17 times their covalent radii and 0.7 Å of both atoms' shortest: Cr–I 10.0 per nm² at 2.76–3.24 Å", "structure": {"cell_A": [[3.995, 7.99, 0.0], [-7.99, 3.995, 0.0], [0.0, 0.0, 43.2]], "symbols": "I Bi O O Bi I I Bi O O Bi I I Bi O O Bi I I Bi O O Bi I I Bi O O Bi I I Bi O O Bi I I Bi O O Bi I I Bi O O Bi I I Bi O O Bi I I Bi O O Bi I Cr Cr Si Cr Cr Cr Si Cr Cr Cr Si Cr Cr Cr Si Cr Cr Cr Si Cr Cr Cr Si Cr Cr Cr Si Cr Cr Cr Si Cr Cr Cr Si Cr Cr Cr Si Cr Cr Cr Si Cr Cr Cr Si Cr Cr Cr Si Cr Cr Cr Si Cr Cr Cr Si Cr Cr Cr Si Cr Cr Cr Si Cr Cr Cr Si Cr Cr Cr Si Cr Cr Cr Si Cr Cr Cr Si Cr Cr Cr Si Cr Cr Cr Si Cr Cr Cr Si Cr", "substrate_atoms": 60, "positions_from_the_learned_potential_A": [[-2.0, 4.0, 6.51], [-4.0, 5.99, 8.37], [-4.0, 3.99, 9.59], [-2.0, 5.99, 9.59], [-2.0, 3.99, 10.81], [-3.99, 5.99, 12.65], [-2.0, 3.99, 15.75], [-3.99, 5.99, 17.59], [-3.99, 3.98, 18.86], [-2.0, 5.99, 18.86], [-1.99, 4.01, 20.01], [-3.94, 5.77, 22.04], [-2.0, 7.99, 6.51], [-4.0, 9.98, 8.37], [-4.0, 7.99, 9.59], [-2.0, 9.99, 9.59], [-2.0, 7.99, 10.81], [-3.99, 9.99, 12.65], [-2.0, 7.99, 15.75], [-3.99, 9.99, 17.59], [-4.01, 7.97, 18.87], [-1.99, 9.98, 18.86], [-2.0, 7.97, 20.01], [-3.97, 9.94, 21.99], [-5.99, 4.0, 6.51], [-0.0, 1.99, 8.37], [3.99, 7.99, 9.59], [-5.99, 5.99, 9.59], [-5.99, 3.99, 10.81], [0.0, 2.0, 12.65], [-5.99, 3.99, 15.75], [0.0, 2.0, 17.59], [-3.99, 11.98, 18.86], [-5.99, 5.98, 18.87], [-5.99, 4.01, 20.01], [-0.01, 2.02, 21.98], [2.0, 4.0, 6.51], [-0.0, 5.99, 8.37], [-0.0, 3.99, 9.59], [2.0, 5.99, 9.59], [-5.99, 7.99, 10.81], [0.0, 5.99, 12.65], [-5.99, 7.99, 15.75], [0.0, 5.99, 17.59], [0.01, 4.01, 18.86], [2.0, 6.0, 18.87], [2.0, 3.99, 20.03], [-0.06, 6.21, 22.03], [2.0, 7.99, 6.51], [-0.0, 9.98, 8.37], [-0.0, 7.99, 9.59], [-2.0, 2.0, 9.59], [2.0, 7.99, 10.81], [-3.99, 2.0, 12.65], [2.0, 7.99, 15.75], [-3.99, 2.0, 17.59], [-0.0, 8.0, 18.86], [-2.0, 2.0, 18.86], [2.0, 7.98, 20.01], [-4.01, 2.02, 23.02], [0.43, 5.96, 36.46], [1.5, 8.09, 36.46], [-2.03, 6.03, 36.69], [-1.03, 8.02, 35.68], [-1.05, 5.54, 34.41], [0.99, 4.52, 34.41], [0.97, 7.03, 34.36], [-1.03, 8.02, 33.33], [0.46, 6.02, 32.18], [1.47, 8.03, 32.18], [-2.03, 6.03, 32.18], [-1.03, 8.02, 31.08], [-1.03, 5.53, 29.96], [0.97, 4.53, 29.96], [0.97, 7.02, 29.96], [-1.03, 8.03, 28.88], [0.47, 6.04, 27.75], [1.46, 8.01, 27.74], [-2.03, 6.03, 27.75], [-1.02, 8.02, 26.56], [-1.04, 5.54, 25.58], [0.98, 4.52, 25.61], [0.97, 6.99, 25.48], [-1.08, 7.82, 24.49], [-1.56, 1.97, 36.46], [-0.5, 4.09, 36.46], [-4.03, 2.03, 36.69], [-3.03, 4.03, 35.68], [-3.05, 1.54, 34.41], [-1.01, 0.52, 34.41], [-1.03, 3.03, 34.36], [-3.03, 4.03, 33.33], [-1.53, 2.02, 32.18], [-0.53, 4.04, 32.18], [-4.03, 2.03, 32.18], [-3.03, 4.03, 31.08], [-3.03, 1.53, 29.96], [-1.03, 0.53, 29.96], [-1.03, 3.03, 29.96], [-3.03, 4.02, 28.88], [-1.53, 2.05, 27.73], [-0.54, 4.02, 27.75], [-4.03, 2.03, 27.7], [-3.04, 4.03, 26.56], [-2.92, 1.48, 25.52], [-1.09, 0.57, 25.62], [-1.03, 3.07, 25.45], [-2.98, 4.22, 24.49], [-3.56, 7.96, 36.46], [-2.5, 10.08, 36.46], [1.96, 4.03, 36.69], [2.96, 6.02, 35.68], [-5.05, 7.54, 34.41], [-3.01, 6.52, 34.41], [-3.03, 9.02, 34.36], [2.97, 6.03, 33.33], [-3.53, 8.01, 32.18], [-2.52, 10.03, 32.18], [1.97, 4.03, 32.18], [2.96, 6.03, 31.08], [-5.03, 7.52, 29.96], [-3.03, 6.53, 29.96], [-3.03, 9.02, 29.96], [2.97, 6.03, 28.89], [-3.52, 8.03, 27.74], [-2.53, 10.0, 27.73], [1.97, 4.03, 27.77], [2.98, 6.03, 26.57], [-5.04, 7.54, 25.61], [-3.02, 6.52, 25.58], [-3.03, 8.99, 25.44], [2.87, 5.79, 24.53], [-5.56, 3.97, 36.46], [-4.5, 6.09, 36.46], [-0.03, 0.03, 36.69], [0.97, 2.03, 35.68], [-7.04, 3.54, 34.41], [-5.0, 2.52, 34.41], [-5.02, 5.03, 34.36], [0.97, 2.03, 33.33], [-5.53, 4.02, 32.18], [-4.52, 6.04, 32.18], [-0.03, 0.04, 32.18], [0.97, 2.03, 31.08], [-7.02, 3.53, 29.96], [-5.03, 2.53, 29.96], [-5.03, 5.03, 29.96], [0.96, 2.03, 28.89], [-5.52, 4.04, 27.73], [-4.53, 6.02, 27.75], [-0.03, 0.04, 27.76], [0.96, 2.03, 26.58], [-6.96, 3.5, 25.62], [-5.12, 2.59, 25.52], [-5.03, 5.07, 25.47], [1.06, 2.27, 24.54]], "relaxed_positions_A": [[-2.0, 4.0, 6.51], [-4.0, 5.99, 8.37], [-4.0, 3.99, 9.59], [-2.0, 5.99, 9.59], [-2.0, 3.99, 10.81], [-3.99, 5.99, 12.65], [-2.0, 3.99, 15.75], [-3.99, 5.99, 17.59], [-3.97, 3.98, 18.82], [-2.0, 5.99, 18.84], [-2.0, 4.0, 20.02], [-3.93, 5.89, 21.95], [-2.0, 7.99, 6.51], [-4.0, 9.98, 8.37], [-4.0, 7.99, 9.59], [-2.0, 9.99, 9.59], [-2.0, 7.99, 10.81], [-3.99, 9.99, 12.65], [-2.0, 7.99, 15.75], [-3.99, 9.99, 17.59], [-4.0, 8.01, 18.84], [-1.98, 10.0, 18.82], [-1.99, 7.98, 20.01], [-4.04, 10.01, 21.94], [-5.99, 4.0, 6.51], [-0.0, 1.99, 8.37], [3.99, 7.99, 9.59], [-5.99, 5.99, 9.59], [-5.99, 3.99, 10.81], [0.0, 2.0, 12.65], [-5.99, 3.99, 15.75], [0.0, 2.0, 17.59], [-3.99, 11.98, 18.85], [-5.96, 5.98, 18.85], [-5.97, 4.0, 20.02], [0.03, 1.98, 21.94], [2.0, 4.0, 6.51], [-0.0, 5.99, 8.37], [-0.0, 3.99, 9.59], [2.0, 5.99, 9.59], [-5.99, 7.99, 10.81], [0.0, 5.99, 12.65], [-5.99, 7.99, 15.75], [0.0, 5.99, 17.59], [0.0, 3.97, 18.84], [1.96, 6.0, 18.84], [2.0, 4.0, 20.02], [-0.06, 6.1, 21.94], [2.0, 7.99, 6.51], [-0.0, 9.98, 8.37], [-0.0, 7.99, 9.59], [-2.0, 2.0, 9.59], [2.0, 7.99, 10.81], [-3.99, 2.0, 12.65], [2.0, 7.99, 15.75], [-3.99, 2.0, 17.59], [-0.02, 8.01, 18.82], [-2.01, 1.99, 18.82], [1.97, 7.99, 20.02], [-4.01, 2.01, 22.95], [0.44, 5.95, 36.45], [1.5, 8.07, 36.45], [-2.02, 6.02, 36.69], [-1.02, 8.01, 35.68], [-1.04, 5.53, 34.41], [1.0, 4.51, 34.41], [0.98, 7.02, 34.36], [-1.02, 8.01, 33.33], [0.47, 6.01, 32.18], [1.48, 8.02, 32.18], [-2.02, 6.02, 32.18], [-1.02, 8.01, 31.08], [-1.02, 5.52, 29.96], [0.98, 4.52, 29.96], [0.98, 7.01, 29.96], [-1.02, 8.02, 28.87], [0.48, 6.02, 27.72], [1.47, 8.01, 27.71], [-2.02, 6.02, 27.75], [-1.01, 8.01, 26.57], [-1.04, 5.52, 25.56], [1.0, 4.51, 25.56], [0.99, 7.0, 25.42], [-1.06, 7.87, 24.46], [-1.55, 1.96, 36.45], [-0.49, 4.08, 36.45], [-4.02, 2.02, 36.69], [-3.02, 4.02, 35.68], [-3.04, 1.53, 34.41], [-1.0, 0.51, 34.41], [-1.02, 3.02, 34.36], [-3.02, 4.02, 33.33], [-1.52, 2.01, 32.18], [-0.52, 4.03, 32.18], [-4.02, 2.02, 32.18], [-3.02, 4.02, 31.08], [-3.02, 1.52, 29.96], [-1.02, 0.52, 29.96], [-1.02, 3.02, 29.96], [-3.02, 4.01, 28.87], [-1.52, 2.03, 27.71], [-0.53, 4.01, 27.72], [-4.02, 2.02, 27.69], [-3.03, 4.02, 26.57], [-2.95, 1.49, 25.5], [-1.03, 0.54, 25.6], [-1.03, 3.04, 25.39], [-2.98, 4.16, 24.46], [-3.55, 7.95, 36.45], [-2.49, 10.07, 36.45], [1.97, 4.02, 36.69], [2.97, 6.01, 35.68], [-5.04, 7.53, 34.41], [-3.0, 6.51, 34.41], [-3.02, 9.01, 34.36], [2.97, 6.02, 33.33], [-3.52, 8.0, 32.18], [-2.51, 10.02, 32.18], [1.97, 4.02, 32.18], [2.97, 6.02, 31.08], [-5.02, 7.51, 29.96], [-3.02, 6.51, 29.96], [-3.02, 9.01, 29.96], [2.98, 6.02, 28.87], [-3.51, 8.02, 27.72], [-2.52, 10.0, 27.71], [1.97, 4.02, 27.75], [2.99, 6.02, 26.58], [-5.04, 7.52, 25.56], [-3.0, 6.51, 25.56], [-3.01, 8.99, 25.39], [2.88, 5.81, 24.48], [-5.55, 3.95, 36.45], [-4.49, 6.08, 36.45], [-0.02, 0.02, 36.69], [0.98, 2.02, 35.68], [-7.03, 3.53, 34.41], [-5.0, 2.51, 34.41], [-5.01, 5.02, 34.36], [0.98, 2.02, 33.33], [-5.52, 4.01, 32.18], [-4.51, 6.03, 32.18], [-0.02, 0.03, 32.18], [0.98, 2.02, 31.08], [-7.01, 3.52, 29.96], [-5.02, 2.52, 29.96], [-5.02, 5.02, 29.96], [0.97, 2.02, 28.87], [-5.51, 4.02, 27.71], [-4.52, 6.01, 27.72], [-0.02, 0.02, 27.76], [0.96, 2.01, 26.59], [-7.0, 3.5, 25.6], [-5.09, 2.55, 25.5], [-5.03, 5.03, 25.42], [1.07, 2.23, 24.49]], "largest_force_eV_per_A": 0.055}, "notes_on_the_results": {"known_limit": "Against measurements of liquid metals on crystals with a gap, this method's works of separation did worse than predicting no change. They are those of ideal, clean faces, and can be many times the measured ones, above all on diamond, SiC and nitrides. ", "warnings": ["The Fermi level has reached r²SCAN's own conduction band, whose carriers hold it back, so the barriers are less sure. The edges are read just behind the relaxed atoms.", "A negative barrier's size isn't reliable, since the edges were corrected after the charge had settled, and the k-mesh misses the band's extremum. It means that there is little or no barrier, and that the other is about the gap."]}, "run_times": ["structure search with the learned potential PET-MAD and D3 (156 atoms): 276 s on 16 vCPUs (Intel Xeon).", "r²SCAN+rVV10 potentials and edges of a bulk crystal in our DFT code (6 atoms): 7 s on 16 vCPUs (AMD EPYC).", "HSE06 band edges of a bulk crystal in our DFT code (6 atoms): 9 s on 16 vCPUs (Intel Xeon).", "r²SCAN+rVV10 relaxation of a slab in our DFT code, 5 runs (60 to 156 atoms): 15 to 1,982 s each on 16 vCPUs (AMD EPYC, Intel Xeon).", "r²SCAN+rVV10 single point of a slab in our DFT code (156 atoms): 5,983 s on 16 vCPUs (Intel Xeon).", "r²SCAN+rVV10 single point of a slab in our DFT code, 4 runs (60 to 156 atoms): 27 to 416 s each on 16 vCPUs (AMD EPYC, Intel Xeon)."]}